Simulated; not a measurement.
{"material": "amorphous Sb₁₈S₈₂", "family": "chalcogenide glasses", "design": {"Ge": 0, "As": 0, "Sb": 18, "Si": 0, "Ga": 0, "chalcogens": {"S": 100}}, "nominal_atomic_percent": {"Sb": 18, "S": 82.0}, "method": "One small cell of this glass. Two learned potentials were used, both NEPs fitted to r²SCAN-D3. The second is the first, fitted further with 1,739 structures of Sb with S, Se or Te. The second quenched this cell from the melt, at the density of its own larger glasses. The first's quench, which is also among the runs, only gave the glass's own record its density. r²SCAN-D3 in the DFT code relaxed the atoms without spin, with the volume held, and HSE06 was run on the result. A gap lies between a cell's highest filled and lowest empty levels at Γ. The gap without tail states leaves about four orbitals per hundred atoms out of each band. The formation energy is from the elements' crystals, with no correction. The quench is many orders of magnitude faster than any real melt's, and the glass has no hydrogen or pores, so a deposited film may be denser or lighter. This composition may crystallise or unmix when it is really melted. The potentials' structures are approximate, which can leave the gaps a little too narrow, and the second's haven't been compared with measurements. No glass with Sb and without Ge was compared with measurements.", "check_against_measurements": "None of these values has been checked against measurements.", "atoms_in_the_cell": {"S": 64, "Sb": 14}, "shows_crystalline_order": false, "formation_energy_ev_per_atom": -0.048, "r2scan_gap_ev": null, "r2scan_gap_without_tail_states_ev": 2.092, "hse06_gap_ev": null, "hse06_gap_without_tail_states_ev": 2.72, "relaxation": {"converged": true, "largest_force_left_ev_per_angstrom": 0.046}, "structure_from_the_learned_potential": {"cubic_cell_side_angstrom": 13.016, "positions_angstrom": {"S": [[9.568, 2.302, 9.178], [1.114, 5.602, 4.301], [12.02, 0.674, 3.913], [0.964, 11.074, 3.654], [1.736, 0.749, 10.556], [8.205, 2.668, 1.945], [7.386, 10.131, 10.286], [10.851, 10.492, 1.776], [6.926, 7.831, 2.465], [0.48, 3.166, 0.012], [5.13, 0.148, 5.818], [11.399, 0.371, 12.364], [0.31, 7.262, 3.407], [3.354, 4.119, 11.869], [7.334, 8.204, 10.92], [6.723, 3.307, 11.537], [10.57, 8.143, 9.789], [8.807, 10.462, 2.014], [5.433, 11.04, 3.274], [9.678, 4.864, 11.848], [1.071, 1.822, 1.462], [12.435, 6.704, 1.659], [2.616, 8.132, 0.21], [5.367, 6.863, 1.484], [7.688, 4.974, 12.279], [6.258, 0.16, 10.891], [2.482, 12.434, 7.623], [9.648, 10.375, 7.287], [4.278, 12.305, 4.135], [2.338, 0.429, 0.667], [11.796, 12.061, 9.191], [8.044, 6.168, 5.061], [8.169, 8.737, 1.095], [12.91, 10.101, 12.247], [7.981, 0.844, 1.125], [12.55, 2.1, 6.793], [2.727, 4.639, 9.955], [0.495, 1.452, 5.128], [5.964, 5.766, 8.638], [11.577, 3.824, 6.265], [8.107, 4.428, 6.136], [1.834, 9.215, 6.362], [1.22, 7.872, 9.561], [10.946, 12.36, 5.0], [2.382, 1.18, 8.671], [4.299, 0.856, 1.179], [3.293, 4.037, 6.61], [3.738, 8.061, 1.928], [3.491, 3.1, 3.474], [10.497, 4.582, 3.24], [1.8, 4.716, 0.05], [6.615, 3.173, 5.48], [10.275, 2.974, 2.029], [10.46, 6.261, 2.079], [12.229, 4.875, 9.613], [4.515, 12.081, 7.436], [11.265, 7.129, 6.365], [5.349, 8.382, 5.533], [8.774, 9.594, 5.6], [6.409, 11.356, 11.741], [4.471, 2.826, 1.689], [4.539, 9.068, 8.843], [3.429, 9.676, 12.149], [2.252, 9.678, 4.412]], "Sb": [[8.321, 1.386, 11.636], [11.736, 10.13, 4.114], [12.409, 6.961, 10.985], [12.228, 1.277, 10.217], [9.764, 4.71, 9.352], [4.79, 4.747, 4.792], [0.212, 5.67, 6.689], [3.654, 7.58, 7.11], [5.032, 7.268, 10.448], [4.633, 3.652, 8.633], [11.755, 9.066, 7.83], [7.385, 7.846, 6.794], [1.579, 10.197, 10.458], [10.878, 11.202, 11.331]]}}, "structure_relaxed_by_dft": {"cubic_cell_side_angstrom": 13.016, "positions_angstrom": {"S": [[9.336, 2.578, 9.22], [1.458, 5.911, 4.504], [11.786, 0.665, 3.81], [0.866, 11.076, 3.615], [1.972, 0.659, 10.817], [7.61, 2.47, 2.053], [7.307, 10.376, 9.775], [10.798, 10.4, 1.756], [7.446, 7.13, 2.371], [0.146, 3.359, 12.816], [4.531, 0.333, 5.515], [11.48, 0.422, 12.416], [0.425, 7.181, 3.258], [3.111, 4.481, 11.728], [7.217, 8.632, 10.758], [6.409, 3.491, 11.417], [10.632, 8.397, 9.856], [8.788, 10.07, 1.577], [7.298, 12.532, 3.877], [9.314, 5.055, 11.847], [0.816, 2.385, 1.53], [12.24, 6.103, 2.001], [2.943, 8.346, 0.63], [5.612, 6.705, 1.623], [7.303, 5.236, 12.168], [6.665, 0.497, 9.974], [2.543, 12.34, 7.766], [9.591, 10.161, 7.037], [5.285, 12.088, 4.109], [1.791, 0.725, 1.045], [12.023, 11.814, 9.401], [8.027, 5.758, 5.235], [8.588, 8.104, 0.944], [0.198, 10.056, 12.497], [7.444, 0.404, 2.029], [12.619, 2.119, 6.669], [2.622, 4.574, 9.7], [0.371, 1.362, 4.937], [5.851, 5.819, 8.465], [11.704, 3.932, 6.349], [8.265, 4.105, 6.363], [1.988, 9.523, 6.261], [1.3, 7.77, 9.893], [10.84, 12.295, 4.979], [2.32, 1.107, 8.829], [3.915, 1.284, 0.764], [3.191, 3.81, 6.612], [4.287, 8.316, 2.103], [3.741, 2.646, 3.628], [10.508, 3.649, 3.31], [1.411, 5.006, 12.674], [6.53, 2.904, 6.218], [9.605, 2.833, 1.649], [10.479, 5.688, 3.0], [12.068, 5.008, 9.881], [4.527, 12.272, 7.315], [11.315, 7.057, 6.336], [5.319, 8.161, 5.294], [8.766, 9.284, 5.375], [6.212, 11.817, 10.982], [4.046, 3.07, 1.598], [4.342, 9.12, 8.701], [3.736, 9.61, 12.142], [2.175, 9.64, 4.17]], "Sb": [[8.314, 1.862, 11.323], [11.62, 10.095, 4.133], [12.314, 7.148, 11.185], [12.559, 1.076, 10.329], [9.661, 5.06, 9.368], [4.915, 4.346, 4.949], [0.312, 5.751, 6.798], [3.529, 7.639, 6.909], [4.999, 7.422, 10.323], [4.685, 3.603, 8.608], [11.763, 9.027, 7.726], [7.286, 7.708, 6.677], [1.778, 10.113, 10.622], [11.145, 11.101, 11.6]]}}, "notes_on_the_results": {"why_null": "Values of r2scan_gap_ev and hse06_gap_ev that aren't known to be sound are left out."}, "run_times": ["the first learned potential's quench at 0.5 K/ps in LAMMPS, 4 melts to a run, 4 runs (400 atoms): 4,861 to 4,942 s each on 4 vCPUs (AMD EPYC).", "the second learned potential's quench at 0.5 K/ps in LAMMPS, 16 melts to a run: 6,296 s on 16 vCPUs (AMD EPYC).", "the second learned potential's quench of small cells in LAMMPS, 6 cells to a run: 157 s on 8 vCPUs (AMD EPYC).", "r²SCAN-D3 relaxation of the atoms in the DFT code, 6 cells to a run: 279 s on 16 vCPUs (AMD EPYC).", "HSE06 single point, 6 cells to a run: 137 s on 16 vCPUs (Intel Xeon).", "r²SCAN-D3 single point, 6 cells to a run: 57 s on 16 vCPUs (AMD EPYC)."]}